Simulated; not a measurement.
{"formula": "LaNiAl4Ge2", "space_group": "R-3m", "property": "Bader charges", "method": {"name": "r²SCAN, with Bader's analysis of the density", "program": "our DFT code", "known_error": "In our tests on over 100 crystals, our DFT code's and VASP's mean charges of an element differed by 0.01 e in the median, and by about 0.3 e at most, in perchlorates, where our DFT code's match a calculation with all the electrons."}, "notes": ["Sites are numbered by element in the order of the structure's list, and are given only where an element's atoms differ by 0.05 e or more.", "A Bader charge is not an oxidation state: in a salt it's usually smaller, and in an alloy it also counts how the atoms share the space.", "Our own script averages the atoms' charges, and gives any maximum of the density on a bond between two like atoms of a non-metal or metalloid to those atoms.", "Electrons between the atoms, as in an electride, count as an atom's unless the density has a maximum there."], "values": {"mean_charges_e": {"La": 1.49, "Ni": -3.59, "Al": 1.65, "Ge": -2.25}, "charges_of_unlike_sites_e": {"Al1": 1.6, "Al2": 1.7}, "mean_basin_volumes_Å3": {"La": 22.9, "Ni": 30.3, "Al": 9.1, "Ge": 33.2}}, "structure": {"cell": {"a": 4.123, "c": 31.772}, "sites": [["La", "3a", 0, 0, 0], ["Ni", "3b", 0, 0, 0.5], ["Al", "6c", 0, 0, 0.1879], ["Al", "6c", 0, 0, 0.425], ["Ge", "6c", 0, 0, 0.2724]], "relaxed_in": "r²SCAN", "starting_structure": "a guess, made by putting other elements into another crystal's structure, and relaxing or resizing it with learned potentials"}, "ground_state": {"method": "r²SCAN", "program": "our DFT code", "energy_above_hull_meV_per_atom": 0, "magnetic_order": "none"}, "run_times": {"this_property": ["Our DFT code, r²SCAN single point with Bader charges (8 atoms, 722 k-points): 20 s on 4 vCPUs (AMD EPYC)."]}}